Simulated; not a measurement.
{"formula": "Ta2Pd3S8", "space_group": "Pbam", "property": "orbital make-up of the electronic states", "method": {"name": "r²SCAN, with Löwdin's projections of the states", "program": "our DFT code", "known_error": "In our tests on 61 crystals, our DFT code and VASP agreed within 0.05 eV on a centre and 1 point on a share nine times in ten, but another choice of orbitals often changes a share by 10 to 60% of itself, and typically moves a centre by 0.1 eV, or by 0.3 for an early metal's d and 0.7 for a metal's p."}, "notes": ["Our DFT code projects the states on free atoms' orbitals, made orthogonal by Löwdin's method, and our own script averages over energy, so counts and shares are approximate.", "A shell's centre is the mean energy of the middle 80% of its filled states, over all its element's atoms, and its marks are the means around their 10% and 90% points. Its count includes its share of the bonds, so a formally empty shell has one too.", "Energies are from the valence-band top, and states are counted down to −12 eV, or −17 for Ta 5d and S 3p. A shell may have gaps between its marks, so its centre is a mean and needn't be a level. Weight in a distant band can pull a mark far out, and the centre too.", "The shares of the highest filled and the lowest empty state are means over any states that are degenerate with them. Those within 0.3 eV can differ, since a flatter band nearby can outweigh that state.", "The rest of the states lies in shells that aren't named, such as most elements' outer s, or in no orbital, as between the atoms. Most metals' empty p shells aren't projected on, so their neighbours' counts and shares take in part of that weight.", "These states are calculated without spin–orbit coupling, which would split Ta 5d."], "structure": {"cell": {"a": 10.639, "b": 14.773, "c": 3.452}, "sites": [["Pd", "2a", 0, 0, 0], ["Pd", "4g", 0.1391, 0.2758, 0], ["Ta", "4h", 0.1994, 0.8776, 0.5], ["S", "4g", 0.0341, 0.8441, 0], ["S", "4g", 0.2202, 0.9982, 0], ["S", "4h", 0.0724, 0.3737, 0.5], ["S", "4h", 0.2349, 0.7152, 0.5]], "relaxed_in": "r²SCAN", "starting_structure": "a guess, made by putting other elements into another crystal's structure, and relaxing or resizing it with learned potentials"}, "values": {"filled_shells": {"Pd 4d": {"electrons_per_atom": 8.8, "centre_eV": -3.11, "lower_mark_eV": -5.2, "upper_mark_eV": -1.0}, "Ta 5d": {"electrons_per_atom": 3.7, "centre_eV": null, "lower_mark_eV": null, "upper_mark_eV": -0.9}, "S 3p": {"electrons_per_atom": 4.4, "centre_eV": -2.96, "lower_mark_eV": -5.4, "upper_mark_eV": -0.7}}, "shares_within_0.3_eV_of_the_valence_band_top_percent": {"S 3p": 61, "Pd 4d": 21, "Ta 5d": 14, "the rest": 4}, "shares_within_0.3_eV_of_the_conduction_band_bottom_percent": {"S 3p": 37, "Ta 5d": 33, "Pd 4d": 21, "the rest": 10}, "shares_of_the_highest_filled_state_percent": {"S 3p": 57, "Pd 4d": 22, "Ta 5d": 14, "the rest": 7}, "shares_of_the_lowest_empty_state_percent": {"S 3p": 45, "Pd 4d": 34, "Ta 5d": 11, "the rest": 11}}, "ground_state": {"method": "r²SCAN", "program": "our DFT code", "energy_above_hull_meV_per_atom": 0, "magnetic_order": "none"}, "notes_on_the_results": {"notes": ["Part of Ta 5d lies far down, among the s bands, which pull its lower mark down to −9.9 eV, and can pull its centre too, which comes out at −3.52 eV, so neither is given as a value.", "The remaining notes are on the crystal's structure and ground state.", "At its size, the gap in r²SCAN is typically 20 to 40% too narrow, by our tests, and can be under half the real one."]}, "run_times": {"this_property": ["Our DFT code, r²SCAN single point with density of states (26 atoms, 63 k-points, 384-point k-mesh for the density of states): 74 s on 16 vCPUs (AMD EPYC)."]}}